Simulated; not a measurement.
{"series": "Pairs of a vacancy of O with a defect on a site of O in rutile GeO2, at the charge +2", "what_changes": "the partner", "about": "These values are gathered from the members' own records, and the series may have further members that aren't given here. A pair of members is compared in the methods that have both. The methods disagree on it if two put it in opposite orders, each by more than any stated margin, and it's otherwise too close to tell if one is within that margin. Signs are counted likewise. A percentage is null where the mean size is within the margin. Agreement between methods doesn't show that they're right.", "quantities": [{"quantity": "the relaxation volume with the Fermi level tied to the conduction band's edge, in Å³", "methods_and_checks": ["Plane-wave PAW DFT, from supercells' stresses, with each method on its own lattice. Against measurements, and as a share of their mean size, HSE06 missed the volumes of 12 dopants in Si, Ge, GaAs and diamond by 20% on average, the pressure shifts of 16 levels in Si, Ge, GaAs and InP by 19%, and the traceless dipoles of 6 defects in Si and diamond by 26%, with every clear sign right. Most of those levels' shifts are largely the band's own. No other host was checked, and so no oxide or nitride."], "members": [{"member": "N on a site of O", "HSE06": 21.8, "DD-r²SCAN": 21.2, "r²SCAN": 21.1}, {"member": "a vacancy of O", "HSE06": 20.8, "DD-r²SCAN": 19.8, "r²SCAN": 20.1}], "agreement": {"margin": 0.7, "all methods": {"on_each_member's_sign": {"agree": 2, "disagree": 0}, "on_each_pair's_order": {"agree": 1, "disagree": 0}}, "DD-r²SCAN against HSE06": {"on_each_member's_sign": {"agree": 2, "disagree": 0}, "on_each_pair's_order": {"agree": 1, "disagree": 0}, "mean_difference": -0.8, "mean_absolute_difference_as_percent_of_the_mean_size": 3.8, "mean_absolute_difference_in_changes_between_members_as_percent_of_their_mean_size": 40.0}, "r²SCAN against HSE06": {"on_each_member's_sign": {"agree": 2, "disagree": 0}, "on_each_pair's_order": {"agree": 1, "disagree": 0}, "mean_difference": -0.7, "mean_absolute_difference_as_percent_of_the_mean_size": 3.3, "mean_absolute_difference_in_changes_between_members_as_percent_of_their_mean_size": 0.0}}}]}